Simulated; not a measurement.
{"series": "Adsorption of the compounds MI4 on fluorinated α-Al₂O₃(0001), with 15.3 bridging F per nm²", "what_changes": "the central atom M", "about": "These values are gathered from the members' own records, and the series may have further members that aren't given here. A pair of members is compared in the methods that have both. The methods disagree on it if two put it in opposite orders, each by more than any stated margin, and it's otherwise too close to tell if one is within that margin. Signs are counted likewise. A percentage is null where the mean size is within the margin. Agreement between methods doesn't show that they're right.", "quantities": [{"quantity": "adsorption energy, in eV", "methods_and_checks": ["Plane-wave PAW DFT, with one adsorbate in a periodic slab's cell. A learned potential proposed the poses, r²SCAN+rVV10 relaxed the best, and the other functionals took its lowest structure, which they relaxed again on metals and left as it was elsewhere, so another form may be lower in them. Each value is for the lowest structure found in which the adsorbate stays whole, counted from the clean slab and the free adsorbate, and is negative for binding. A member that reacted in every start, or in effect in its lowest structure, is missing. Reactions weren't searched for and no barrier was calculated, so a member with no remark on a lower product may be only metastable too. Members can also differ in their cell, as each one's coverage shows, and unlike surfaces in their slab's thickness and in how fully they're ended."], "members": [{"member": "SiI4", "note": "0.7 per nm²; no bond to the surface; its class is unchecked against measurements", "r²SCAN+rVV10": -0.43, "rev-vdW-DF2": -0.38, "RPBE-D3": -0.48, "HSE06-D3": -0.72, "ωB97M-V": -0.49}, {"member": "TiI4", "note": "0.7 per nm²; no bond to the surface; its class is unchecked against measurements", "r²SCAN+rVV10": -0.45, "rev-vdW-DF2": -0.39, "RPBE-D3": -0.52, "HSE06-D3": -0.78, "ωB97M-V": -0.51}, {"member": "HfI4", "note": "0.7 per nm²; no bond to the surface; its class is unchecked against measurements", "r²SCAN+rVV10": -0.46, "rev-vdW-DF2": -0.41, "RPBE-D3": -0.54, "HSE06-D3": -0.8, "ωB97M-V": -0.53}], "agreement": {"margin": 0.05, "all methods": {"on_each_member's_sign": {"agree": 3, "disagree": 0}, "on_each_pair's_order": {"agree": 0, "disagree": 0, "too_close_to_tell": 3}}, "rev-vdW-DF2 against r²SCAN+rVV10": {"on_each_member's_sign": {"agree": 3, "disagree": 0}, "on_each_pair's_order": {"agree": 0, "disagree": 0, "too_close_to_tell": 3}, "mean_difference": 0.0533, "mean_absolute_difference_as_percent_of_the_mean_size": 11.9, "mean_absolute_difference_in_changes_between_members_as_percent_of_their_mean_size": null}, "RPBE-D3 against r²SCAN+rVV10": {"on_each_member's_sign": {"agree": 3, "disagree": 0}, "on_each_pair's_order": {"agree": 0, "disagree": 0, "too_close_to_tell": 3}, "mean_difference": -0.0667, "mean_absolute_difference_as_percent_of_the_mean_size": 14.9, "mean_absolute_difference_in_changes_between_members_as_percent_of_their_mean_size": null}, "HSE06-D3 against r²SCAN+rVV10": {"on_each_member's_sign": {"agree": 3, "disagree": 0}, "on_each_pair's_order": {"agree": 0, "disagree": 0, "too_close_to_tell": 3}, "mean_difference": -0.32, "mean_absolute_difference_as_percent_of_the_mean_size": 71.6, "mean_absolute_difference_in_changes_between_members_as_percent_of_their_mean_size": null}, "ωB97M-V against r²SCAN+rVV10": {"on_each_member's_sign": {"agree": 3, "disagree": 0}, "on_each_pair's_order": {"agree": 0, "disagree": 0, "too_close_to_tell": 3}, "mean_difference": -0.0633, "mean_absolute_difference_as_percent_of_the_mean_size": 14.2, "mean_absolute_difference_in_changes_between_members_as_percent_of_their_mean_size": null}}}]}